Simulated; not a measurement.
{"film": "amorphous In–Zn oxide (In:Zn = 2:1)", "defect": "one H in an oxygen vacancy", "series": "Single H atoms in oxygen vacancies in amorphous In–Zn oxide (In:Zn = 2:1), from site to site", "method": "Plane-wave PAW DFT in our DFT code, at the one k-point (¼, ¼, ¼) and at the film's own fixed lattice. r²SCAN found the structures, with the middle of a smooth cutoff at 330 eV in the searches and then at 540 eV. HSE06, DD-PBE0 and HISS are single points at those structures, at 510 eV. DD-PBE0 has 1/ε∞ = 0.246 of exact exchange, by the film's calculated ε∞, and HISS is a double range-separated hybrid. An even number of electrons was relaxed without spin, and then tested for a lower magnetic state in r²SCAN, but in the hybrids only at saddles with a narrow gap. \"HSE06, relaxed\" is no single point, but has each structure converged again in HSE06. At each charge DFT relaxed starting structures about the site, and for a full shell that stayed there a learned potential proposed more. The lowest form at the site was taken, which needn't be the lowest in the cell. Where hops were searched, it then settled, step by step, into any lower minimum that it reaches with its electrons kept, either over less than 0.2 eV or, if that minimum is no hop away, by a way no higher than its lowest hop. Values are for the settled form unless they say otherwise. Only forms with the H on metal were searched, and a hydroxyl beside trapped electrons may lie lower. Further electrons count as the defect's if a metal within 4.2 Å of the H has a good share of them, so their trap may be a new bond beside it. Some starts at −1 moved metals or an O by 1 to 3 Å to make room for one, and how fast such a form arises is unknown. The learned potential followed up only the first round of those starts, and only where that gave a new or lower form. A hop moves an O or H by over 1.5 Å to another site, or changes what an H is bonded to. It keeps any trapped electrons at every minimum and saddle on its way, and in r²SCAN has a barrier back of at least 0.15 eV. Its barrier is r²SCAN's highest saddle over the start, with no zero-point energy or correction for images. Where it has several, those within 0.1 eV of that one were tested too, and some lower ones, as where its prefactor is large. Its rate adds the waiting time over any of them that lengthens the wait by a quarter or more in some method. An untested one may still be the slowest. A rate is along that one way, and counts no time in any minimum but the start. A hop's end may fall further. A single hop may be undone, so these aren't the activation energies of diffusion. Climbing-image nudged elastic bands (NEBs) ran towards the likeliest neighbouring minima. A saddle was sought at each hump, and any that converged was relaxed down both sides, until saddles, or NEBs with no hump, joined the two ends, or a few rounds had run. The lowest hops found are given, with each sort of end in turn. Rates are from harmonic transition-state theory with quantum modes and no thermal expansion, times Skodje and Truhlar's tunnelling factor for a parabolic barrier. A prefactor is one saddle's rate divided by exp(−barrier/kT), so it includes the zero-point energy, which the barrier leaves out. Every method's rate has r²SCAN's prefactor, in which any other mode within 15 cm⁻¹ of zero counts as 15. The modes are the whole cell's, at the lower cutoff. Structures and charges are r²SCAN's. In, Ga and Zn count as bonded to O within 2.65, 2.35 and 2.5 Å, and to H within 2.45, 2.2 and 2.25. A bond to O is broken or made if it passes that by 0.15 Å on both sides. Coordinates are in Å from the O, the vacant site, the H or the middle of two H.", "film's_making": "The film is modelled by 8 cubic, periodic and stoichiometric cells of 168 atoms, with no surface and no hydrogen of their own. A learned potential cooled each from a melt, at 30 K/ps from 1,900 to 700 K, at no pressure. Most compositions were cooled more slowly, but those like this one then tend to crystallise. r²SCAN relaxed the cells to zero pressure, though a cube keeps a shear stress of about 1 GPa, and aged them: it put a vacancy (neutral, and +2) or a proton at each O, or a hydride beside each metal atom, relaxed, undid that and relaxed again, and kept any form that was over 0.04 eV lower with no O–O or metal–metal bond. A wider search can still find lower ones. A sputtered or ALD film isn't made so, and its structure may differ.", "known_errors": "At 34 sites r²SCAN's search was repeated with twice the effort and another seed. Of their 50 lowest barriers, 37 stayed within 0.05 eV. The rest moved by a median of 24%, and three several-fold, mostly as the defect began in another form. At the full cutoff and with opposite finite differences, 12 hops' r²SCAN prefactors moved by 0.08 of a decade (root mean square; 20%), but the harmonic approximation itself wasn't tested. Converged again in cells eight times as large, in r²SCAN at the lower cutoff, 61 barriers moved by 0.10 eV (root mean square; 12% of their mean), and most where the defect rearranges the film widely. Nine more had saddles whose filled level lay over r²SCAN's conduction edge or within 0.3 eV of it, and at least four of those ionised. Even with their electrons kept at the defect, the nine fell by 25% on average (17% in HSE06 at those structures), and two by over 75%. At the same structures, 31 r²SCAN barriers differed in VASP by 0.05 eV (root mean square; 6%). Against the RPA at the same structures, 36 barriers of defects with H were on average 12% lower in r²SCAN, and 7 to 8% in HSE06 and DD-PBE0, while HISS's scattered by 12%. For 24 of bare vacancies, the root mean square difference was 5% in HSE06 and DD-PBE0, 10% in r²SCAN and 14% in HISS.", "lab_check": "We found no measured barrier or rate that is known to be this defect's, so these values are unchecked. Models of films' anneals and transistors' drift that were built on like calculations have missed their tests against measurements.", "cell": {"atoms": "In48 Zn24 O96", "side_Å": 13.03, "film's_density_g/cm³": 6.48}, "site": "cell 3, site 156 (In3Zn), an O that was chosen at random, apart from its cell's others", "charges": [{"charge": "+1", "start": {"vacant_O_site_in_the_perfect_film": {"its_metals_(and_how_many_O_each_has)": "In at 2.10 Å (5 O), Zn at 2.12 Å (5 O), In at 2.18 Å (5 O), In at 2.19 Å (6 O)", "Bader_charge_e": -1.29, "electron's_potential_energy_over_the_mean_at_O_eV": -0.15}, "hydrogen_is": "H on metal", "hydrogen": [{"nearest_O_Å": 2.668, "its_metals": "In at 1.89 Å (4 O), In at 2.08 Å (5 O)", "Bader_charge_e": -0.45}]}, "search": "36 relaxations at neighbouring places, 23 NEBs and 38 saddles", "ionising": "It can give electrons to the conduction band, as it becomes a hydroxyl. In r²SCAN the lowest such way found has its top 0.95 eV over the start. That is only an upper bound, and has no rate, since the band lies well over its true edge at this k-point. That way is lower than any hop that was found at this charge, so in r²SCAN it would probably ionise first.", "hops": [{"hop": "from H on metal to a hydroxyl", "saddles_on_the_way": 1, "H_moves_Å": [2.1], "film's_change": {"furthest_move": "O by 0.30 Å"}, "saddle": {"its_unstable_mode_moves_most": "H", "hydrogen": [{"nearest_O_Å": 1.448, "next_O_Å": 2.79, "between_those_O_Å": 3.46, "nearest_O's_metals": "In at 2.15 Å (5 O), Zn at 2.24 Å (4 O), In at 2.33 Å (4 O), In at 2.38 Å (5 O)", "its_metals": "In at 1.99 Å (4 O), In at 2.16 Å (5 O)", "Bader_charge_e": -0.11}], "atoms_within_3.5_Å_of_the_moving_H_xyz": "H 0.00 0.00 0.00; O 0.84 0.05 -1.18; In -0.63 1.77 -0.64; In -0.24 -0.21 2.14; In -0.22 -1.62 -2.01; O 1.57 1.01 2.07; In 2.58 1.58 -0.65; O -1.66 -2.53 -0.79; O 1.33 -1.83 2.16; Zn -2.76 -1.44 0.51; O 1.03 2.97 -0.46; Zn 2.64 -1.27 -1.26; O 1.44 -2.76 -1.08; O 3.45 -0.16 0.06; O -1.92 -1.71 2.33", "imaginary_wavenumber_cm⁻¹": 1370}, "end": {"hydrogen_is": "a hydroxyl", "hydrogen": [{"nearest_O_Å": 0.974, "next_O_Å": 2.58, "between_those_O_Å": 2.79, "nearest_O's_metals": "In at 2.21 Å (5 O), Zn at 2.24 Å (4 O), In at 2.41 Å (5 O), In at 2.49 Å (4 O)", "Bader_charge_e": 0.53}], "trapped_electrons": {"of_the_highest_filled_level": "In with 4 O has 22% (and gains 0.63 e), In with 5 O has 7% (and gains 0.29 e)", "closest_of_those_metals": "In–In at 3.32 Å, against 3.50 in the perfect film"}}, "end_over_the_start_eV": {"r²SCAN": 0.12, "HSE06": 0.12, "DD-PBE0": 0.14, "HISS": 0.37, "HSE06, relaxed": 0.09}, "barrier_eV": {"r²SCAN": 1.14, "HSE06": 1.22, "DD-PBE0": 1.23, "HISS": 1.48, "HSE06, relaxed": 1.22}, "barrier's_range_across_methods": {"eV": 0.34, "percent_of_their_mean": 27}, "zero-point_change_eV": -0.07, "rates": {"100 °C": {"prefactor_THz": 1500.0, "log10_of_the_rate_per_second": {"r²SCAN": -0.2, "HSE06": -1.3, "DD-PBE0": -1.4, "HISS": -4.7, "HSE06, relaxed": -1.2}, "range_in_decades": 4.6, "H's_rate_over_D's": 4.5}, "250 °C": {"prefactor_THz": 430.0, "log10_of_the_rate_per_second": {"r²SCAN": 3.7, "HSE06": 2.9, "DD-PBE0": 2.8, "HISS": 0.4, "HSE06, relaxed": 2.9}, "range_in_decades": 3.3, "H's_rate_over_D's": 2.2}, "400 °C": {"prefactor_THz": 290.0, "log10_of_the_rate_per_second": {"r²SCAN": 5.9, "HSE06": 5.3, "DD-PBE0": 5.2, "HISS": 3.4, "HSE06, relaxed": 5.3}, "range_in_decades": 2.5, "H's_rate_over_D's": 1.8}}, "notes": ["At the end, in r²SCAN, the highest filled level lies over the conduction edge or within 0.3 eV of it, so in a larger cell the band may take its electrons."]}, {"hop": "from H on metal to a hydroxyl", "saddles_on_the_way": 3, "H_moves_Å": [3.0], "film's_change": {"furthest_move": "O by 1.28 Å", "move_over_0.5_Å": "2 O, 1 Zn and 1 In", "bonds_broken": "2 In–O and 1 Zn–O", "bonds_made": "1 In–O and 1 Zn–O"}, "saddle": {"its_unstable_mode_moves_most": "H", "hydrogen": [{"nearest_O_Å": 1.559, "its_metals": "In at 1.76 Å (3 O)", "Bader_charge_e": -0.03}], "atoms_within_3.5_Å_of_the_moving_H_xyz": "H 0.00 0.00 0.00; O 1.33 -0.42 0.70; In -0.61 1.55 0.58; Zn 1.17 -1.82 -0.68; Zn 2.50 1.17 0.50; O -0.65 0.88 2.69; Zn -1.71 -2.17 0.90; O -0.36 -2.92 -0.26; O 1.22 2.67 0.57; In 0.84 -0.72 2.77; O 1.32 -1.08 -2.57; O 0.25 1.88 -2.45; O -1.94 -0.92 -2.24; Zn -3.01 0.07 -0.90; In -0.38 0.08 -3.35; O -3.15 -0.79 1.00; O -1.09 -1.87 2.68", "imaginary_wavenumber_cm⁻¹": 1108}, "end": {"hydrogen_is": "a hydroxyl", "hydrogen": [{"nearest_O_Å": 0.977, "next_O_Å": 2.74, "between_those_O_Å": 3.07, "nearest_O's_metals": "Zn at 2.09 Å (4 O), Zn at 2.09 Å (4 O), In at 2.27 Å (6 O)", "Bader_charge_e": 0.48}], "trapped_electrons": {"of_the_highest_filled_level": "In with 3 O has 22% (and gains 0.91 e), Zn with 4 O has 7% (and gains 0.17 e)", "closest_of_those_metals": "In–Zn at 2.92 Å, against 3.14 in the perfect film"}}, "end_over_the_start_eV": {"r²SCAN": 0.35, "HSE06": 0.34, "DD-PBE0": 0.35, "HISS": 0.58, "HSE06, relaxed": 0.33}, "barrier_eV": {"r²SCAN": 1.44, "HSE06": 1.54, "DD-PBE0": 1.55, "HISS": 1.82, "HSE06, relaxed": 1.55}, "barrier's_range_across_methods": {"eV": 0.38, "percent_of_their_mean": 24}, "zero-point_change_eV": -0.05, "rates": {"100 °C": {"prefactor_THz": 130.0, "log10_of_the_rate_per_second": {"r²SCAN": -5.4, "HSE06": -6.7, "DD-PBE0": -6.8, "HISS": -10.5, "HSE06, relaxed": -6.8}, "range_in_decades": 5.1, "H's_rate_over_D's": 2.3}, "250 °C": {"prefactor_THz": 74.0, "log10_of_the_rate_per_second": {"r²SCAN": 0.0, "HSE06": -1.0, "DD-PBE0": -1.0, "HISS": -3.7, "HSE06, relaxed": -1.0}, "range_in_decades": 3.6, "H's_rate_over_D's": 1.7}, "400 °C": {"prefactor_THz": 60.0, "log10_of_the_rate_per_second": {"r²SCAN": 3.0, "HSE06": 2.2, "DD-PBE0": 2.2, "HISS": 0.1, "HSE06, relaxed": 2.2}, "range_in_decades": 2.8, "H's_rate_over_D's": 1.5}}}, {"hop": "from H on metal to a hydroxyl", "saddles_on_the_way": 1, "H_moves_Å": [2.89], "film's_change": {"furthest_move": "O by 0.95 Å", "move_over_0.5_Å": "1 O"}, "saddle": {"its_unstable_mode_moves_most": "H", "hydrogen": [{"nearest_O_Å": 1.466, "its_metals": "In at 1.99 Å (5 O), In at 2.00 Å (4 O)", "Bader_charge_e": -0.07}], "atoms_within_3.5_Å_of_the_moving_H_xyz": "H 0.00 0.00 0.00; O 1.03 0.02 1.04; In -0.81 -1.30 1.27; In -0.92 0.71 -1.62; O 0.64 2.10 -1.57; O 0.50 -0.77 -2.60; O -1.98 0.31 1.95; In 2.16 0.68 -1.78; Zn 2.33 -1.50 0.99; In 1.23 2.73 0.40; O 0.81 -2.80 1.17; O -2.47 1.88 -0.65; Zn 1.60 0.84 2.71; O 2.93 -1.08 -0.96", "imaginary_wavenumber_cm⁻¹": 1301}, "end": {"hydrogen_is": "a hydroxyl", "hydrogen": [{"nearest_O_Å": 1.005, "next_O_Å": 1.61, "between_those_O_Å": 2.61, "nearest_O's_metals": "Zn at 1.93 Å (4 O), Zn at 2.01 Å (4 O), In at 2.24 Å (5 O)", "Bader_charge_e": 0.61}], "trapped_electrons": {"of_the_highest_filled_level": "In with 4 O has 20% (and gains 0.63 e), In with 5 O has 9% (and gains 0.30 e), Zn with 4 O has 4% (and gains 0.09 e)", "closest_of_those_metals": "In–Zn at 3.09 Å, against 3.14 in the perfect film"}}, "end_over_the_start_eV": {"r²SCAN": -0.14, "HSE06": -0.26, "DD-PBE0": -0.23, "HISS": -0.15, "HSE06, relaxed": -0.27}, "barrier_eV": {"r²SCAN": 1.5, "HSE06": 1.57, "DD-PBE0": 1.59, "HISS": 1.82, "HSE06, relaxed": 1.58}, "barrier's_range_across_methods": {"eV": 0.32, "percent_of_their_mean": 20}, "zero-point_change_eV": -0.06, "rates": {"100 °C": {"prefactor_THz": 240.0, "log10_of_the_rate_per_second": {"r²SCAN": -5.9, "HSE06": -6.8, "DD-PBE0": -7.0, "HISS": -10.2, "HSE06, relaxed": -6.9}, "range_in_decades": 4.3, "H's_rate_over_D's": 3.6}, "250 °C": {"prefactor_THz": 83.0, "log10_of_the_rate_per_second": {"r²SCAN": -0.5, "HSE06": -1.2, "DD-PBE0": -1.4, "HISS": -3.6, "HSE06, relaxed": -1.3}, "range_in_decades": 3.1, "H's_rate_over_D's": 2.0}, "400 °C": {"prefactor_THz": 58.0, "log10_of_the_rate_per_second": {"r²SCAN": 2.5, "HSE06": 2.0, "DD-PBE0": 1.9, "HISS": 0.1, "HSE06, relaxed": 2.0}, "range_in_decades": 2.4, "H's_rate_over_D's": 1.7}}, "notes": ["At the end, in r²SCAN, the highest filled level lies over the conduction edge or within 0.3 eV of it, so in a larger cell the band may take its electrons."]}]}], "note_on_the_runs": "A run of rough relaxations has up to four, with the time of all and the steps of the longest.", "run_times": ["rough r²SCAN relaxations of a search, in our DFT code, 9 runs (168 atoms): 461 to 1,027 s each on 4 vCPUs (AMD EPYC).", "rough r²SCAN bands, with their saddles and descents, in our DFT code, 23 runs (168 atoms): 189 to 1,380 s each on 8 vCPUs (AMD EPYC).", "r²SCAN saddle search and single point, in our DFT code, 4 runs (168 atoms): 207 to 235 s each on 8 vCPUs (AMD EPYC).", "single points in HSE06, DD-PBE0, HISS, with the search for lower states, in our DFT code, 6 runs (168 atoms): 41 to 100 s each on one H200.", "HSE06 saddle search and single point, in our DFT code, 3 runs (168 atoms): 26 to 37 s each on one H200.", "r²SCAN relaxation and single point, in our DFT code, 3 runs (168 atoms): 161 to 224 s each on 8 vCPUs (AMD EPYC).", "HSE06 relaxation and single point, in our DFT code, 3 runs (168 atoms): 21 to 25 s each on one H200.", "the whole cell's rough r²SCAN force constants, by finite differences, in our DFT code, 4 runs (168 atoms): 175 to 201 s each on one H200."]}